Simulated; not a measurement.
{"series": "On α-AlF₃(01-12) with one added AlF₃ unit, one Al atom takes one NH₃ after another", "what_changes": "their number", "about": "These values are gathered from the members' own records, and the series may have further members that aren't given here. A pair of members is compared in the methods that have both. The methods disagree on it if two put it in opposite orders, each by more than any stated margin, and it's otherwise too close to tell if one is within that margin. Signs are counted likewise. A percentage is null where the mean size is within the margin. Agreement between methods doesn't show that they're right.", "quantities": [{"quantity": "the energy to take up the last ligand, in eV", "methods_and_checks": ["A model of a step in thermal atomic layer etching. Materials and reagents are varied systematically, so this pair needn't be a known or workable etch. Each value is the energy of its equation's right side less the left, so a large positive one is a very unfavourable step. What isn't in square brackets is a gas. Each gas is the one written molecule, though some would condense or form dimers, as those of Al and Ga do strongly. Plane-wave PAW DFT, with no zero-point terms. Learned potentials proposed the structures, r²SCAN+rVV10 converged them, and any other method is a single point on those. RPBE has no dispersion term, so can put a state that dispersion binds, as it does a large adsorbed molecule, far too high. This sort of step hasn't been checked against measurements on surfaces. With two or more ligands on the atom, one search alone can miss a far lower form. "], "members": [{"member": "1", "note": "[surface] + NH₃ → [Al with 1 NH₃]. By a learned potential, the surface with 1 NH₃ on its Al atom is metastable by about 0.7 eV.", "r²SCAN+rVV10": -1.55, "HSE06-D3(BJ)": -1.53, "rev-vdW-DF2": -1.55, "RPBE": -1.21, "ωB97M-V": -1.49}, {"member": "2", "note": "[Al with 1 NH₃] + NH₃ → [Al with 2 NH₃]. With 2 NH₃, the Al atom has moved 2.5 Å from its site. By a learned potential, the surface with 2 NH₃ on its Al atom is metastable by about 0.8 eV.", "r²SCAN+rVV10": -1.45, "HSE06-D3(BJ)": -1.31, "rev-vdW-DF2": -1.29, "RPBE": -0.79, "ωB97M-V": -1.41}], "agreement": {"margin": 0.03, "all methods but RPBE": {"on_each_member's_sign": {"agree": 2, "disagree": 0}, "on_each_pair's_order": {"agree": 1, "disagree": 0}}, "all methods": {"on_each_member's_sign": {"agree": 2, "disagree": 0}, "on_each_pair's_order": {"agree": 1, "disagree": 0}}, "HSE06-D3(BJ) against r²SCAN+rVV10": {"on_each_member's_sign": {"agree": 2, "disagree": 0}, "on_each_pair's_order": {"agree": 1, "disagree": 0}, "mean_difference": 0.08, "mean_absolute_difference_as_percent_of_the_mean_size": 5.3, "mean_absolute_difference_in_changes_between_members_as_percent_of_their_mean_size": 120.0}, "rev-vdW-DF2 against r²SCAN+rVV10": {"on_each_member's_sign": {"agree": 2, "disagree": 0}, "on_each_pair's_order": {"agree": 1, "disagree": 0}, "mean_difference": 0.08, "mean_absolute_difference_as_percent_of_the_mean_size": 5.3, "mean_absolute_difference_in_changes_between_members_as_percent_of_their_mean_size": 160.0}, "ωB97M-V against r²SCAN+rVV10": {"on_each_member's_sign": {"agree": 2, "disagree": 0}, "on_each_pair's_order": {"agree": 1, "disagree": 0}, "mean_difference": 0.05, "mean_absolute_difference_as_percent_of_the_mean_size": 3.3, "mean_absolute_difference_in_changes_between_members_as_percent_of_their_mean_size": 20.0}, "RPBE against r²SCAN+rVV10": {"on_each_member's_sign": {"agree": 2, "disagree": 0}, "on_each_pair's_order": {"agree": 1, "disagree": 0}, "mean_difference": 0.5, "mean_absolute_difference_as_percent_of_the_mean_size": 33.3, "mean_absolute_difference_in_changes_between_members_as_percent_of_their_mean_size": 320.0}}}, {"quantity": "the energy for the atom to leave with its ligands, in eV", "methods_and_checks": ["A model of a step in thermal atomic layer etching. Materials and reagents are varied systematically, so this pair needn't be a known or workable etch. Each value is the energy of its equation's right side less the left, so a large positive one is a very unfavourable step. What isn't in square brackets is a gas. Each gas is the one written molecule, though some would condense or form dimers, as those of Al and Ga do strongly. Plane-wave PAW DFT, with no zero-point terms. Learned potentials proposed the structures, r²SCAN+rVV10 converged them, and any other method is a single point on those. RPBE has no dispersion term, so can put a state that dispersion binds, as it does a large adsorbed molecule, far too high. This sort of step hasn't been checked against measurements on surfaces. With two or more ligands on the atom, one search alone can miss a far lower form. "], "members": [{"member": "1", "note": "[Al with 1 NH₃] → [vacancy] + AlF₃(NH₃). By a learned potential, the surface with 1 NH₃ on its Al atom is metastable by about 0.7 eV.", "r²SCAN+rVV10": 3.18, "HSE06-D3(BJ)": 2.9, "rev-vdW-DF2": 2.7, "RPBE": 1.53, "ωB97M-V": 3.01}, {"member": "2", "note": "[Al with 2 NH₃] → [vacancy] + AlF₃(NH₃)₂. With 2 NH₃, the Al atom has moved 2.5 Å from its site. By a learned potential, the surface with 2 NH₃ on its Al atom is metastable by about 0.8 eV.", "r²SCAN+rVV10": 3.67, "HSE06-D3(BJ)": 3.32, "rev-vdW-DF2": 3.15, "RPBE": 1.7, "ωB97M-V": 3.51}], "agreement": {"margin": 0.03, "all methods but RPBE": {"on_each_member's_sign": {"agree": 2, "disagree": 0}, "on_each_pair's_order": {"agree": 1, "disagree": 0}}, "all methods": {"on_each_member's_sign": {"agree": 2, "disagree": 0}, "on_each_pair's_order": {"agree": 1, "disagree": 0}}, "HSE06-D3(BJ) against r²SCAN+rVV10": {"on_each_member's_sign": {"agree": 2, "disagree": 0}, "on_each_pair's_order": {"agree": 1, "disagree": 0}, "mean_difference": -0.315, "mean_absolute_difference_as_percent_of_the_mean_size": 9.2, "mean_absolute_difference_in_changes_between_members_as_percent_of_their_mean_size": 14.3}, "rev-vdW-DF2 against r²SCAN+rVV10": {"on_each_member's_sign": {"agree": 2, "disagree": 0}, "on_each_pair's_order": {"agree": 1, "disagree": 0}, "mean_difference": -0.5, "mean_absolute_difference_as_percent_of_the_mean_size": 14.6, "mean_absolute_difference_in_changes_between_members_as_percent_of_their_mean_size": 8.2}, "ωB97M-V against r²SCAN+rVV10": {"on_each_member's_sign": {"agree": 2, "disagree": 0}, "on_each_pair's_order": {"agree": 1, "disagree": 0}, "mean_difference": -0.165, "mean_absolute_difference_as_percent_of_the_mean_size": 4.8, "mean_absolute_difference_in_changes_between_members_as_percent_of_their_mean_size": 2.0}, "RPBE against r²SCAN+rVV10": {"on_each_member's_sign": {"agree": 2, "disagree": 0}, "on_each_pair's_order": {"agree": 1, "disagree": 0}, "mean_difference": -1.81, "mean_absolute_difference_as_percent_of_the_mean_size": 52.8, "mean_absolute_difference_in_changes_between_members_as_percent_of_their_mean_size": 65.3}}}, {"quantity": "the energy of the whole removal from this site, in eV", "methods_and_checks": ["A model of a step in thermal atomic layer etching. Materials and reagents are varied systematically, so this pair needn't be a known or workable etch. Each value is the energy of its equation's right side less the left, so a large positive one is a very unfavourable step. What isn't in square brackets is a gas. Each gas is the one written molecule, though some would condense or form dimers, as those of Al and Ga do strongly. Plane-wave PAW DFT, with no zero-point terms. Learned potentials proposed the structures, r²SCAN+rVV10 converged them, and any other method is a single point on those. RPBE has no dispersion term, so can put a state that dispersion binds, as it does a large adsorbed molecule, far too high. This sort of step hasn't been checked against measurements on surfaces. With two or more ligands on the atom, one search alone can miss a far lower form. "], "members": [{"member": "1", "note": "[surface] + NH₃ → [vacancy] + AlF₃(NH₃).", "r²SCAN+rVV10": 1.64, "HSE06-D3(BJ)": 1.37, "rev-vdW-DF2": 1.15, "RPBE": 0.32, "ωB97M-V": 1.52}, {"member": "2", "note": "[surface] + 2 NH₃ → [vacancy] + AlF₃(NH₃)₂.", "r²SCAN+rVV10": 0.67, "HSE06-D3(BJ)": 0.48, "rev-vdW-DF2": 0.3, "RPBE": -0.3, "ωB97M-V": 0.6}], "agreement": {"margin": 0.03, "all methods but RPBE": {"on_each_member's_sign": {"agree": 2, "disagree": 0}, "on_each_pair's_order": {"agree": 1, "disagree": 0}}, "all methods": {"on_each_member's_sign": {"agree": 1, "disagree": 1}, "on_each_pair's_order": {"agree": 1, "disagree": 0}}, "HSE06-D3(BJ) against r²SCAN+rVV10": {"on_each_member's_sign": {"agree": 2, "disagree": 0}, "on_each_pair's_order": {"agree": 1, "disagree": 0}, "mean_difference": -0.23, "mean_absolute_difference_as_percent_of_the_mean_size": 19.9, "mean_absolute_difference_in_changes_between_members_as_percent_of_their_mean_size": 8.2}, "rev-vdW-DF2 against r²SCAN+rVV10": {"on_each_member's_sign": {"agree": 2, "disagree": 0}, "on_each_pair's_order": {"agree": 1, "disagree": 0}, "mean_difference": -0.43, "mean_absolute_difference_as_percent_of_the_mean_size": 37.2, "mean_absolute_difference_in_changes_between_members_as_percent_of_their_mean_size": 12.4}, "ωB97M-V against r²SCAN+rVV10": {"on_each_member's_sign": {"agree": 2, "disagree": 0}, "on_each_pair's_order": {"agree": 1, "disagree": 0}, "mean_difference": -0.095, "mean_absolute_difference_as_percent_of_the_mean_size": 8.2, "mean_absolute_difference_in_changes_between_members_as_percent_of_their_mean_size": 5.2}, "RPBE against r²SCAN+rVV10": {"on_each_member's_sign": {"agree": 1, "disagree": 1}, "on_each_pair's_order": {"agree": 1, "disagree": 0}, "mean_difference": -1.15, "mean_absolute_difference_as_percent_of_the_mean_size": 99.1, "mean_absolute_difference_in_changes_between_members_as_percent_of_their_mean_size": 36.1}}}, {"quantity": "the energy of the whole removal from the bulk crystal, in eV", "methods_and_checks": ["A model of a step in thermal atomic layer etching. Materials and reagents are varied systematically, so this pair needn't be a known or workable etch. Each value is the energy of its equation's right side less the left, so a large positive one is a very unfavourable step. What isn't in square brackets is a gas. Each gas is the one written molecule, though some would condense or form dimers, as those of Al and Ga do strongly. Plane-wave PAW DFT, with no zero-point terms. Learned potentials proposed the structures, r²SCAN+rVV10 converged them, and any other method is a single point on those. RPBE has no dispersion term, so can put a state that dispersion binds, as it does a large adsorbed molecule, far too high. This sort of step hasn't been checked against measurements on surfaces. With two or more ligands on the atom, one search alone can miss a far lower form. "], "members": [{"member": "1", "note": "[Al's share of the crystal] + NH₃ → AlF₃(NH₃).", "r²SCAN+rVV10": 1.56, "HSE06-D3(BJ)": 1.32, "rev-vdW-DF2": 1.13, "RPBE": 0.32, "ωB97M-V": 1.46}, {"member": "2", "note": "[Al's share of the crystal] + 2 NH₃ → AlF₃(NH₃)₂.", "r²SCAN+rVV10": 0.59, "HSE06-D3(BJ)": 0.42, "rev-vdW-DF2": 0.28, "RPBE": -0.3, "ωB97M-V": 0.54}], "agreement": {"margin": 0.03, "all methods but RPBE": {"on_each_member's_sign": {"agree": 2, "disagree": 0}, "on_each_pair's_order": {"agree": 1, "disagree": 0}}, "all methods": {"on_each_member's_sign": {"agree": 1, "disagree": 1}, "on_each_pair's_order": {"agree": 1, "disagree": 0}}, "HSE06-D3(BJ) against r²SCAN+rVV10": {"on_each_member's_sign": {"agree": 2, "disagree": 0}, "on_each_pair's_order": {"agree": 1, "disagree": 0}, "mean_difference": -0.205, "mean_absolute_difference_as_percent_of_the_mean_size": 19.1, "mean_absolute_difference_in_changes_between_members_as_percent_of_their_mean_size": 7.2}, "rev-vdW-DF2 against r²SCAN+rVV10": {"on_each_member's_sign": {"agree": 2, "disagree": 0}, "on_each_pair's_order": {"agree": 1, "disagree": 0}, "mean_difference": -0.37, "mean_absolute_difference_as_percent_of_the_mean_size": 34.4, "mean_absolute_difference_in_changes_between_members_as_percent_of_their_mean_size": 12.4}, "ωB97M-V against r²SCAN+rVV10": {"on_each_member's_sign": {"agree": 2, "disagree": 0}, "on_each_pair's_order": {"agree": 1, "disagree": 0}, "mean_difference": -0.075, "mean_absolute_difference_as_percent_of_the_mean_size": 7.0, "mean_absolute_difference_in_changes_between_members_as_percent_of_their_mean_size": 5.2}, "RPBE against r²SCAN+rVV10": {"on_each_member's_sign": {"agree": 1, "disagree": 1}, "on_each_pair's_order": {"agree": 1, "disagree": 0}, "mean_difference": -1.06, "mean_absolute_difference_as_percent_of_the_mean_size": 99.1, "mean_absolute_difference_in_changes_between_members_as_percent_of_their_mean_size": 36.1}}}]}